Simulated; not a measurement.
{"series": "Single impacts of Cl at 5 eV on bare faces of the class: oxide, along the normal, aimed at a point 0.1 Å from the highest atom of the first element in the host's formula", "what_changes": "the material or face, and with it the cell", "about": "These values are gathered from the members' own records, and the series may have further members that aren't given here. A pair of members is compared in the methods that have both. The methods disagree on it if two put it in opposite orders, each by more than any stated margin, and it's otherwise too close to tell if one is within that margin. Signs are counted likewise. A percentage is null where the mean size is within the margin. Agreement between methods doesn't show that they're right.", "quantities": [{"quantity": "the share of its energy that the projectile takes away, in %", "methods_and_checks": ["Each value is from one trajectory of a neutral atom into a slab at rest, by Born–Oppenheimer dynamics in VASP in the functional that is named. It hasn't been checked against measurements. The periodic cells are small, which can change what leaves and the damage. Such cells were tested against much larger ones with Ar, on a learned potential. Where either cell lost an atom off its top, both lost as many in about 70%. The counts of broken bonds differed by 28% of their mean. Bonds are judged by distance."], "members": [{"member": "bare amorphous InGaZnO₄", "note": "In r²SCAN: The Cl is reflected, and keeps 0.07 eV (1.3% of its energy). Nothing else leaves within 236 fs. No bond is left broken or new.", "r²SCAN": 1.3}, {"member": "bare monoclinic HfO₂(-111)", "note": "In r²SCAN: The Cl is reflected, and keeps 1.32 eV (26.5% of its energy). Nothing else leaves within 184 fs. No bond is left broken or new.", "r²SCAN": 26.5}]}, {"quantity": "the projectile's greatest depth beneath the host's highest atom, in Å", "methods_and_checks": ["Each value is from one trajectory of a neutral atom into a slab at rest, by Born–Oppenheimer dynamics in VASP in the functional that is named. It hasn't been checked against measurements."], "members": [{"member": "bare amorphous InGaZnO₄", "r²SCAN": -0.65}, {"member": "bare monoclinic HfO₂(-111)", "r²SCAN": -0.94}]}, {"quantity": "the greatest kinetic energy of any of the slab's atoms, in eV", "methods_and_checks": ["Each value is from one trajectory of a neutral atom into a slab at rest, by Born–Oppenheimer dynamics in VASP in the functional that is named. It hasn't been checked against measurements."], "members": [{"member": "bare amorphous InGaZnO₄", "r²SCAN": 2.08}, {"member": "bare monoclinic HfO₂(-111)", "r²SCAN": 2.12}]}, {"quantity": "the potential energy at the step with the greatest force on the projectile, in eV", "methods_and_checks": ["Single points in VASP on structures from one r²SCAN trajectory for each member, counted from the slab at rest and the projectile far away. All the methods share those structures, and what an impact leaves is partly chance, so their agreement doesn't make a jump between members a trend. No such energy has been checked against a measurement."], "members": [{"member": "bare amorphous InGaZnO₄", "r²SCAN": 3.34, "r²SCAN+rVV10": 3.22, "PBEsol": 2.9, "RPBE": 3.89}, {"member": "bare monoclinic HfO₂(-111)", "r²SCAN": 3.99, "r²SCAN+rVV10": 3.82, "PBEsol": 3.51, "RPBE": 4.65}], "agreement": {"margin": 0.2, "all methods": {"on_each_member's_sign": {"agree": 2, "disagree": 0}, "on_each_pair's_order": {"agree": 1, "disagree": 0}}, "r²SCAN+rVV10 against r²SCAN": {"on_each_member's_sign": {"agree": 2, "disagree": 0}, "on_each_pair's_order": {"agree": 1, "disagree": 0}, "mean_difference": -0.145, "mean_absolute_difference_as_percent_of_the_mean_size": 4.0, "mean_absolute_difference_in_changes_between_members_as_percent_of_their_mean_size": 7.7}, "PBEsol against r²SCAN": {"on_each_member's_sign": {"agree": 2, "disagree": 0}, "on_each_pair's_order": {"agree": 1, "disagree": 0}, "mean_difference": -0.46, "mean_absolute_difference_as_percent_of_the_mean_size": 12.6, "mean_absolute_difference_in_changes_between_members_as_percent_of_their_mean_size": 6.2}, "RPBE against r²SCAN": {"on_each_member's_sign": {"agree": 2, "disagree": 0}, "on_each_pair's_order": {"agree": 1, "disagree": 0}, "mean_difference": 0.605, "mean_absolute_difference_as_percent_of_the_mean_size": 16.5, "mean_absolute_difference_in_changes_between_members_as_percent_of_their_mean_size": 16.9}}}]}